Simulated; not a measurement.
{"reaction": "NbF5 + CH3CH(CH3)OH → Nb(CH3CH(CH3)O)F4 + HF", "what": "Protolysis in the gas: the CH3CH(CH3)O of CH3CH(CH3)OH takes the place of F on Nb, and that leaves with its H.", "abbreviations": {"CH3CH(CH3)O": "isopropoxide"}, "about": "One reaction of two uncharged molecules in the gas. The first is a precursor for atomic layer or chemical vapour deposition, a fragment of one or the product of its earlier exchanges, and the other a co-reactant, etchant, by-product or radical that it may meet. Such reactions run where doses overlap, and are only analogues of those on a surface. The reaction was listed by rule, so the same pair may react faster in another way, and its molecules may never have been made. Each is taken as a monomer, though some, such as BH3 and many of Al's, dimerise. Formulas show which atoms are joined, and no multiple bonds.", "method": {"program": "PySCF 2.15.1, in Gaussian basis sets with density fitting. Elements beyond Kr have scalar-relativistic core potentials, and lighter ones no relativity.", "search": "The learned potential OrbMol-v2 searched each molecule's shapes, conformers and spins. It sought the path from random guesses with the bonds half made, and by drawing the free molecules together, and followed each saddle down on both sides. Isomers of one complex are taken to interconvert freely.", "structures": "The lowest few forms of each molecule and the lowest path's saddles were relaxed in ωB97X-D3(BJ), in def2-TZVP with def2-SVP on C and H. So were that path's intermediates, and the reactants' complex and the deepest one where the potential binds them by over 34 kJ/mol, in one whole spin. That functional also gave the harmonic vibrations (by finite differences), the dipoles, the Mayer bond orders and the Hirshfeld charges, whose free atoms are spherical, spin-restricted Hartree–Fock ones.", "energies": "Single points on those structures in def2-TZVPD, with no counterpoise correction. ωB97M-V is the main method, and each molecule has the spin that is lowest in it. Open shells are unrestricted, and so is a singlet saddle, pair's complex or molecule with a partly filled d shell, where ωB97X-D3(BJ) finds that lower. Those states were tested for stability only in that functional, from which the others start. The d⁰ molecules of Cr, Ru and Os were tested too, unless a doubt says otherwise, but are taken as open shells only where all four functionals prefer that by 8 kJ/mol or more, since exact exchange favours it. Other singlet molecules are restricted and untested. r²SCAN has no exact exchange, and usually puts barriers too low. Spin–orbit coupling is left out, but for the levels of free O, OH and halogen atoms, which are from separate first-order PBE0 runs in our DFT code.", "CCSD(T)": "On restricted Hartree–Fock orbitals with a frozen core, in def2-TZVPP, plus MP2's change on going to def2-QZVPP. It isn't extrapolated to a complete basis. Transition metals' outer s and p shells, and the d shells of Ga to Br and In to I, are correlated in these valence bases with no counterpoise correction, which overbinds their saddles and complexes (by up to 26 kJ/mol, or 39%, in a few tests in MP2).", "thermal_terms": "Ideal gases at 1 bar, of rigid rotors with unscaled harmonic vibrations, each in one conformer. The entropy of modes under about 100 cm⁻¹ is damped by Grimme's formula. All the methods share these terms.", "rates": "Transition-state theory from the free reactants over each saddle, with Eckart's tunnelling. That is in series with their meeting, as hard spheres 5 Å across, and with the products' parting, by detailed balance with such a meeting (or for a single product, with its falling apart at kT/h). They're forward rates, in the limit of high pressure, with any complex in a steady state. An error of 10 kJ/mol changes one eightfold at 300 °C. The shared entropies' error can be tenfold too, and isn't in the spread."}, "known_errors": ["Against measurements on small molecules, ωB97M-V missed three of our five marks. Its reaction enthalpies are off by 7 kJ/mol on average (8%) in 27 cases with no transition metal, which passed, and by 20 (24%) in 14 with one, which missed. Its 16 rates of abstraction are off threefold on average, which passed. Its 12 other rates are off twentyfold, and their changes between like cases by 106%, which missed. The worst are its only two of transition metals: Ti(NMe2)4 with NH3 is ten million times too slow, for no known reason, and Fe(CO)4 with H2, which changes spin, 20,000 times too fast. Its 20 activation energies are off by 7 kJ/mol (42%), which missed. In that order CCSD(T), which lacks that Ti case, is off by 6%, 16%, elevenfold, eightfold and 21%. Four more cases have no calculated rate. Nearly all the rates are of silanes and germanes, and none is of Mo, W, Ru, Rh or Ir, nor of an exchange between centres, a silylation, an addition to an oxo or a transfer of O.", "In 47 random cases with a rate, most of them small, a separate search from other random starts gave one over ten times higher in 1 (2%), by 300,000 times, and over ten times lower in 2.", "DFT refines only the potential's lowest saddle for a stage, unless that fails. "], "molecules": {"NbF5": {"spin": "singlet", "reacting_bonds": ["Nb–F 1.87 Å, order 0.93"], "charges_e": ["Nb +1.16"], "dipole_D": 0.01, "symmetry_number": 6}, "CH3CH(CH3)OH": {"spin": "singlet", "reacting_bonds": ["H–O 0.96 Å, order 0.98"], "dipole_D": 1.7, "symmetry_number": 1}, "Nb(CH3CH(CH3)O)F4": {"spin": "singlet", "reacting_bonds": ["Nb–O 1.81 Å, order 1.12"], "charges_e": ["Nb +1.08"], "dipole_D": 4.71, "symmetry_number": 1}, "HF": {"spin": "singlet", "reacting_bonds": ["H–F 0.93 Å, order 0.97"], "dipole_D": 1.9, "symmetry_number": 1}}, "reaction_enthalpy_at_298_K_kJ_mol": {"ωB97M-V": -3.0, "PW6B95-D3(BJ)": -7.4, "PBE0-D3(BJ)": -5.3, "r²SCAN-D4": 1.7, "CCSD(T)": -14.0, "range": "15.7 kJ/mol, of values near zero", "signs": "too near zero to tell"}, "of_which_zero_point_kJ_mol": -6.7, "reaction_entropy_at_298_K_J_mol_K": -23.4, "ωB97M-V_reaction_free_energy_at_1_bar_kJ_mol": {"100 °C": 6.6, "200 °C": 10.1, "300 °C": 13.5, "400 °C": 17.0}, "paths": [{"whole_spin": "singlet", "tries": 176, "path": "The lowest found. A lower one may exist.", "stages": [{"saddle_between": "the reactants' complex and the products' complex, by descents on the potential, whose saddle is like this one", "imaginary_mode_cm-1": "438i", "enthalpy_over_the_free_reactants_at_298_K_kJ_mol": {"ωB97M-V": -11.0, "PW6B95-D3(BJ)": -7.3, "PBE0-D3(BJ)": -10.2, "r²SCAN-D4": -18.2, "CCSD(T)": -17.9, "range": "10.9 kJ/mol, 84% of their mean size", "signs": "agree"}, "of_which_zero_point_kJ_mol": -3.7, "entropy_at_298_K_J_mol_K": -174.7, "parting": ["Nb–F 2.22 Å, order 0.40", "H–O 1.31 Å, order 0.33"], "forming": ["Nb–O 2.00 Å, order 0.72", "H–F 1.08 Å, order 0.59"], "charge_on_the_first_reactants_atoms_e": -0.09, "structure_Å": "Nb 0.00 0.00 0.00; F 0.33 -0.07 1.85; F 1.11 -1.43 -0.30; F 1.02 1.52 -0.17; F -0.55 0.05 -1.78; F -1.61 1.49 0.37; C -3.70 -1.70 1.57; H -4.07 -2.15 0.64; H -4.03 -2.31 2.42; H -4.15 -0.70 1.68; C -2.18 -1.61 1.56; H -1.82 -1.13 2.48; C -1.51 -2.96 1.38; H -0.41 -2.87 1.40; H -1.81 -3.42 0.43; H -1.80 -3.64 2.20; O -1.80 -0.75 0.45; H -2.09 0.52 0.50"}], "lowest_complexes_found": [{"what": "the reactants' complex", "enthalpy_over_the_free_reactants_at_298_K_kJ_mol": {"ωB97M-V": -102.3, "PW6B95-D3(BJ)": -96.5, "PBE0-D3(BJ)": -93.5, "r²SCAN-D4": -98.7, "range": "8.8 kJ/mol, 9% of their mean size", "signs": "agree"}, "entropy_at_298_K_J_mol_K": -161.7, "parting": ["Nb–F 1.88 Å, order 0.88", "H–O 0.97 Å, order 0.94"], "forming": ["Nb–O 2.24 Å, order 0.29", "H–F 2.36 Å, order 0.00"], "charge_on_the_first_reactants_atoms_e": -0.25}]}], "rates": {"°C": [100, 200, 300, 400], "log10_rate_constant_cm3_per_molecule_and_s": {"ωB97M-V": [-14.1, -14.3, -14.4, -14.5], "PW6B95-D3(BJ)": [-14.6, -14.7, -14.8, -14.8], "PBE0-D3(BJ)": [-14.2, -14.4, -14.5, -14.5], "r²SCAN-D4": [-13.1, -13.5, -13.8, -13.9], "CCSD(T)": [-13.1, -13.5, -13.8, -14.0], "range": [1.5, 1.2, 1.0, 0.9]}, "ωB97M-V_log10_chance_per_collision": [-4.6, -4.9, -5.0, -5.1], "ωB97M-V_limited_at_300_°C_by": "a saddle", "ωB97M-V_tunnelling_factor_at_the_highest_saddle": [1.0, 1.0, 1.0, 1.0]}, "doubts": ["Some of these results are doubtful; see the notes after them."], "notes_on_the_results": {"doubts": ["Its highest saddle lies below the free reactants in electronic energy, where transition-state theory overstates the rate. No barrier was sought on the way into the complex before it."]}, "run_times": ["search over shapes, conformers and spins, with the learned potential OrbMol-v2, 4 runs (2 to 16 atoms): 12 to 67 s each on 4 vCPUs (AMD EPYC).", "ωB97X-D3(BJ) relaxations and vibrations, and single points in four functionals, in PySCF, 2 runs (6 to 16 atoms): 133 to 2,301 s each on 8 vCPUs (AMD EPYC).", "ωB97X-D3(BJ) relaxations and vibrations, and single points in four functionals, in PySCF, 2 runs (2 to 12 atoms): 10 to 201 s each on 4 vCPUs (AMD EPYC).", "search for a reaction's path, with the learned potential OrbMol-v2, 2 runs (18 atoms): 500 to 655 s each on 16 vCPUs (AMD EPYC).", "ωB97X-D3(BJ) saddle search and vibrations, and single points in four functionals, in PySCF (18 atoms): 1,255 s on 16 vCPUs (AMD EPYC).", "ωB97X-D3(BJ) relaxation of a complex, its vibrations, and single points in four functionals, in PySCF (18 atoms): 1,268 s on 16 vCPUs (AMD EPYC).", "CCSD(T) in a triple-zeta basis, and MP2 in that and a quadruple-zeta one, in PySCF, 2 runs (16 to 18 atoms): 4,700 to 6,142 s each on 32 vCPUs (AMD EPYC).", "CCSD(T) in a triple-zeta basis, and MP2 in that and a quadruple-zeta one, in PySCF, 2 runs (6 to 12 atoms): 253 to 463 s each on 8 vCPUs (AMD EPYC, Intel Xeon).", "CCSD(T) in a triple-zeta basis, and MP2 in that and a quadruple-zeta one, in PySCF (2 atoms): 4 s on 4 vCPUs (AMD EPYC)."]}